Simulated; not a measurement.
{"material": "F-43m GaSb(111)A on P6₃/mmc MoSe₂(0001)", "family": "junctions of semiconductors and insulators", "design": {"substrate": "MoSe2", "film": "GaSb", "fit": 1}, "method": "One abrupt interface between two stoichiometric slabs in vacuum, at 0 K, with the film strained to the substrate. Indices are on the axes of each space group's standard setting. Each crystal was relaxed beforehand in r²SCAN+rVV10 in VASP. The learned potential PET-MAD ranked its faces and endings, and with D3 chose the arrangement, and but for magnetic metals and some other magnets set the film's thinning and inner displacements and each slab's far face, which DFT holds as they are. r²SCAN+rVV10 in our DFT code (PAW, 480 eV, dipole correction) relaxed up to 6 Å on each side of the interface, and the same atoms of each slab alone, for up to three pairs of endings. The values are those of the pair with the highest work of separation less the cost of its two cuts, which is the potential's less what the bare slabs gain in DFT. Band edges are those of the unstrained bulk crystals in HSE06, plus any spin–orbit shift from r²SCAN in VASP, lined up by the atoms' potentials in each slab's middle, and followed to the interface along any field there.", "check_against_measurements": {"summary": "The valence offsets were compared with published measurements on 103 pairs, whatever face was measured, and the conduction offsets on 40, many of them derived from measured gaps. They were 0.91 and 0.93 eV off (root mean square). Half of the valence offsets were within 0.38 eV, but 19 missed by over 1 eV, and the worst by 3.9 eV. Sorted afterwards, those with a face that is said to be made neutral by a partly filled plane, or with a warning of a field, did no better than predicting no change, and those with a gap of over 6 eV were about 1.2 eV off. The work and the dipole are unchecked. About a fifth of the library was added after this comparison: most of its magnets, ordered alloys and semimetals, every crystal of over 24 atoms, and those with Pr, Nd or a noble gas.", "properties": {"valence offset": {"bar": "missed, with a mean error in a change of 0.92 eV, against a bar of 0.35 and 1.76 for predicting no change", "least_change_taken_as_resolved": "0.95 eV"}, "conduction offset": {"bar": "missed, with a mean error in a change of 0.70 eV, against a bar of 0.35 and 1.42 for predicting no change", "least_change_taken_as_resolved": "0.95 eV"}}}, "known_limit": "Our DFT code often warns that a k-mesh, which is shifted off Γ, lacks the crystal's symmetry. For 107 bulk crystals with that warning, the HSE06 gaps were within 0.1 eV of VASP's. Its effect on the slabs is untested.", "warnings": ["Nothing tests how far the two crystals would react in time, or whether this interface could be grown. Other faces, endings or oxygen contents can give very different values."], "caution": "Some of these results are doubtful; see the notes after them.", "substrate": {"formula": "MoSe2", "space_group": "P6_3/mmc", "lattice_lengths_A": [3.31, 3.31, 13.126], "face": "(0001)", "cells_in_the_ending": 1, "outer_planes_before_relaxing": "Se, Mo at 1.7 Å", "on_the_relaxed_bare_face": "each element's outermost atom lies at a depth of 0.0 Å for Se and 1.7 Å for Mo", "hse06_gap_eV": 1.4, "r2scan_rvv10_gap_without_spin_orbit_coupling_eV": 1.0, "spin_orbit_coupling_included": true, "bare_ionisation_energy_eV": 5.4, "bare_electron_affinity_eV": 4.0}, "film": {"formula": "GaSb", "space_group": "F-43m", "lattice_lengths_A": [6.11, 6.11, 6.11], "face": "(111)A", "cells_in_the_ending": 4, "outer_planes_before_relaxing": "Ga₃, Sb₄ at 0.9 Å", "on_the_relaxed_bare_face": "each element's outermost atom lies at a depth of 0.0 Å for Ga and 0.0 Å for Sb", "note": "The lattice lengths are the unstrained crystal's, and the bare levels the strained film's.", "hse06_gap_eV": 0.61, "r2scan_rvv10_gap_without_spin_orbit_coupling_eV": 0.49, "spin_orbit_coupling_included": true, "bare_ionisation_energy_eV": 4.21, "bare_electron_affinity_eV": 3.6}, "fit": "4 cells of GaSb(111)A on 7 of MoSe₂(0001), with [1-10] along [5-4-10], in 66.4 Å² and 140 atoms; the film is strained by +1.4% and +1.4% in the plane and −0.6% along its normal", "values": {"valence_offset_eV": 1.14, "conduction_offset_eV": 0.35, "work_of_separation_J_per_m2": 0.34, "shortest_distance_across_A": 3.35, "interface_dipole_eV": -0.05, "alignment": "staggered (type II), with the lower conduction edge in MoSe₂ and the higher valence edge in GaSb"}, "standard_errors": {}, "definitions": {"valence_offset_eV": "The film's valence edge less the substrate's.", "conduction_offset_eV": "The film's conduction edge less the substrate's.", "work_of_separation_J_per_m2": "The energy to part the interface into two relaxed slabs, with the film still strained.", "shortest_distance_across_A": "The shortest distance between an atom of the substrate and one of the film.", "interface_dipole_eV": "How far joining raises the film's levels against the substrate's, from where a common vacuum level puts them."}, "search": ["the learned potential PET-MAD, with D3's dispersion, relaxed 32 placings of 2 pairs of endings, and has a work of separation of 0.40 J/m² for this one", "MoSe₂ ends, before relaxing and in one cell of its face, in Se, Mo at 1.7 Å", "GaSb(111)A is made neutral by a partly filled outer plane, and ends, before relaxing and in 4 cells of its face, in Ga₃, Sb₄ at 0.9 Å"], "other_endings": ["in the same DFT with GaSb ending in Sb, Ga₄ at 2.6 Å, which ranks 0.45 J/m² behind: valence offset +0.48 eV, conduction offset −0.31 eV, dipole −0.27 eV and work of separation 0.20 J/m², with a bare ionisation energy of 4.65 eV for GaSb and Sb–Se nearest across (its joined cell's furthest atom, of Sb, moved 2.61 Å; less sure, for a field in a slab, a rearranged joined cell and a rearranged bare slab)"], "bonding": "shortest distance across 3.35 Å (Ga–Se, the film's atom first); contacts within 1.17 times their covalent radii and 0.7 Å of both atoms' shortest: none", "structure": {"cell_A": [[-1.655, 8.6, 0.0], [-6.62, -5.733, 0.0], [0.0, 0.0, 64.0]], "symbols": "Se Mo Se Se Mo Se Se Mo Se Se Mo Se Se Mo Se Se Mo Se Se Mo Se Se Mo Se Se Mo Se Se Mo Se Se Mo Se Se Mo Se Se Mo Se Se Mo Se Se Mo Se Se Mo Se Se Mo Se Se Mo Se Se Mo Se Se Mo Se Se Mo Se Se Mo Se Se Mo Se Se Mo Se Se Mo Se Se Mo Se Se Mo Se Se Mo Se Ga Sb Sb Sb Sb Ga Ga Ga Ga Sb Sb Sb Sb Ga Ga Ga Ga Sb Sb Sb Sb Ga Ga Ga Ga Sb Sb Sb Sb Ga Ga Ga Ga Sb Sb Sb Sb Ga Ga Ga Ga Sb Sb Sb Sb Ga Ga Ga Ga Sb Sb Sb Sb Ga Ga Ga", "substrate_atoms": 84, "positions_from_the_learned_potential_A": [[-3.31, -1.91, 7.61], [-4.96, -0.96, 9.27], [-3.31, -1.91, 10.92], [-4.96, -0.96, 14.2], [-3.31, -1.91, 15.86], [-4.96, -0.96, 17.52], [-3.31, -1.91, 20.76], [-4.96, -0.96, 22.42], [-3.31, -1.91, 24.08], [-4.97, -0.98, 27.31], [-3.32, -1.93, 28.97], [-4.95, -0.96, 30.62], [-4.96, 0.96, 7.61], [-6.62, 1.91, 9.27], [-4.96, 0.95, 10.92], [-6.62, 1.91, 14.2], [-4.96, 0.96, 15.86], [-6.62, 1.91, 17.52], [-4.96, 0.96, 20.76], [-6.62, 1.91, 22.42], [-4.96, 0.96, 24.08], [-6.63, 1.9, 27.31], [-4.98, 0.94, 28.95], [-6.63, 1.88, 30.61], [-1.65, 0.96, 7.61], [-3.31, 1.91, 9.27], [-1.65, 0.95, 10.92], [-3.31, 1.91, 14.2], [-1.66, 0.96, 15.86], [-3.31, 1.91, 17.52], [-1.66, 0.96, 20.76], [-3.31, 1.91, 22.42], [-1.66, 0.96, 24.08], [-3.32, 1.89, 27.3], [-1.66, 0.94, 28.95], [-3.32, 1.9, 30.58], [-3.31, 3.82, 7.61], [-4.96, 4.78, 9.27], [-3.31, 3.82, 10.92], [-4.96, 4.78, 14.2], [-3.31, 3.82, 15.86], [-4.96, 4.78, 17.52], [-3.31, 3.82, 20.76], [-4.96, 4.78, 22.42], [-3.31, 3.82, 24.08], [-4.99, 4.76, 27.31], [-3.33, 3.81, 28.95], [-4.98, 4.73, 30.61], [-6.62, 3.82, 7.61], [-6.62, -3.82, 9.27], [-6.62, 3.82, 10.92], [-6.62, -3.82, 14.2], [-6.62, 3.82, 15.86], [-6.62, -3.82, 17.52], [-6.62, 3.82, 20.76], [-6.62, -3.82, 22.42], [-6.62, 3.82, 24.08], [-6.63, -3.83, 27.31], [-6.64, 3.8, 28.97], [-6.66, -3.83, 30.62], [-6.62, -1.91, 7.61], [-1.65, 4.78, 9.27], [-6.62, -1.91, 10.92], [-1.66, 4.78, 14.2], [-6.62, -1.91, 15.86], [-1.66, 4.78, 17.52], [-6.62, -1.91, 20.76], [-1.66, 4.78, 22.42], [-6.62, -1.91, 24.08], [-1.66, 4.76, 27.31], [-6.63, -1.92, 28.98], [-1.69, 4.77, 30.61], [-1.65, 6.69, 7.61], [-1.65, -0.96, 9.27], [-1.65, 6.69, 10.92], [-1.66, -0.96, 14.2], [-1.66, 6.69, 15.86], [-1.66, -0.96, 17.52], [-1.66, 6.69, 20.76], [-1.66, -0.96, 22.42], [-1.66, 6.69, 24.08], [-1.67, -0.98, 27.31], [-1.67, 6.67, 28.96], [-1.66, -0.96, 30.61], [-1.78, -0.13, 56.39], [-4.23, 6.19, 55.05], [-3.36, 1.69, 55.04], [-6.75, -1.08, 55.33], [-7.69, 3.19, 55.05], [-1.69, 6.45, 54.16], [-0.9, 2.4, 54.15], [-4.41, -0.64, 54.15], [-5.09, 3.7, 54.52], [-1.78, 6.56, 51.52], [-0.95, 2.27, 51.51], [-4.27, -0.6, 51.52], [-5.09, 3.7, 51.7], [-5.92, 1.31, 50.71], [-5.09, -2.99, 50.71], [-1.78, -0.12, 50.71], [-2.61, 4.18, 50.71], [-5.92, 1.31, 48.06], [-5.09, -2.99, 48.06], [-1.78, -0.12, 48.06], [-2.61, 4.18, 48.06], [-3.44, 1.79, 47.21], [-4.27, 6.09, 47.21], [-7.58, 3.22, 47.21], [-6.75, -1.08, 47.21], [-3.44, 1.79, 44.56], [-4.27, 6.09, 44.56], [-7.58, 3.22, 44.56], [-6.75, -1.08, 44.56], [-0.96, 2.27, 43.7], [-1.78, 6.57, 43.7], [-5.09, 3.7, 43.7], [-4.27, -0.6, 43.7], [-0.96, 2.27, 41.05], [-1.78, 6.57, 41.05], [-5.09, 3.7, 41.05], [-4.27, -0.6, 41.05], [-5.09, -2.99, 40.19], [-5.92, 1.31, 40.19], [-2.61, 4.18, 40.19], [-1.78, -0.12, 40.19], [-5.09, -2.98, 37.54], [-5.93, 1.31, 37.56], [-2.61, 4.2, 37.56], [-1.77, -0.12, 37.56], [-4.27, 6.11, 36.64], [-3.44, 1.8, 36.72], [-6.75, -1.07, 36.65], [-7.57, 3.23, 36.65], [-3.96, 6.18, 33.99], [-3.44, 1.8, 34.05], [-6.96, -0.84, 34.0], [-7.65, 2.95, 33.99], [-0.76, 2.3, 33.77], [-4.35, -0.76, 33.72], [-5.19, 3.87, 33.78]], "relaxed_positions_A": [[-3.31, -1.91, 7.61], [-4.96, -0.96, 9.27], [-3.31, -1.91, 10.92], [-4.96, -0.96, 14.2], [-3.31, -1.91, 15.86], [-4.96, -0.96, 17.52], [-3.31, -1.91, 20.76], [-4.96, -0.96, 22.42], [-3.31, -1.91, 24.08], [-4.97, -0.98, 27.29], [-3.32, -1.93, 28.95], [-4.96, -0.96, 30.61], [-4.96, 0.96, 7.61], [-6.62, 1.91, 9.27], [-4.96, 0.95, 10.92], [-6.62, 1.91, 14.2], [-4.96, 0.96, 15.86], [-6.62, 1.91, 17.52], [-4.96, 0.96, 20.76], [-6.62, 1.91, 22.42], [-4.96, 0.96, 24.08], [-6.64, 1.9, 27.29], [-4.97, 0.94, 28.93], [-6.62, 1.88, 30.6], [-1.65, 0.96, 7.61], [-3.31, 1.91, 9.27], [-1.65, 0.95, 10.92], [-3.31, 1.91, 14.2], [-1.66, 0.96, 15.86], [-3.31, 1.91, 17.52], [-1.66, 0.96, 20.76], [-3.31, 1.91, 22.42], [-1.66, 0.96, 24.08], [-3.32, 1.89, 27.27], [-1.67, 0.94, 28.93], [-3.32, 1.9, 30.57], [-3.31, 3.82, 7.61], [-4.96, 4.78, 9.27], [-3.31, 3.82, 10.92], [-4.96, 4.78, 14.2], [-3.31, 3.82, 15.86], [-4.96, 4.78, 17.52], [-3.31, 3.82, 20.76], [-4.96, 4.78, 22.42], [-3.31, 3.82, 24.08], [-4.99, 4.76, 27.29], [-3.32, 3.8, 28.93], [-4.98, 4.74, 30.6], [-6.62, 3.82, 7.61], [-6.62, -3.82, 9.27], [-6.62, 3.82, 10.92], [-6.62, -3.82, 14.2], [-6.62, 3.82, 15.86], [-6.62, -3.82, 17.52], [-6.62, 3.82, 20.76], [-6.62, -3.82, 22.42], [-6.62, 3.82, 24.08], [-6.63, -3.83, 27.29], [-6.64, 3.8, 28.95], [-6.64, -3.83, 30.61], [-6.62, -1.91, 7.61], [-1.65, 4.78, 9.27], [-6.62, -1.91, 10.92], [-1.66, 4.78, 14.2], [-6.62, -1.91, 15.86], [-1.66, 4.78, 17.52], [-6.62, -1.91, 20.76], [-1.66, 4.78, 22.42], [-6.62, -1.91, 24.08], [-1.66, 4.76, 27.29], [-6.63, -1.92, 28.95], [-1.68, 4.76, 30.6], [-1.65, 6.69, 7.61], [-1.65, -0.96, 9.27], [-1.65, 6.69, 10.92], [-1.66, -0.96, 14.2], [-1.66, 6.69, 15.86], [-1.66, -0.96, 17.52], [-1.66, 6.69, 20.76], [-1.66, -0.96, 22.42], [-1.66, 6.69, 24.08], [-1.67, -0.98, 27.29], [-1.67, 6.67, 28.95], [-1.66, -0.96, 30.6], [-1.76, -0.09, 56.45], [-4.21, 6.23, 55.11], [-3.34, 1.73, 55.1], [-6.73, -1.05, 55.38], [-7.67, 3.23, 55.11], [-1.67, 6.48, 54.21], [-0.89, 2.44, 54.21], [-4.39, -0.6, 54.21], [-5.08, 3.73, 54.58], [-1.76, 6.59, 51.57], [-0.94, 2.31, 51.57], [-4.26, -0.57, 51.57], [-5.08, 3.73, 51.76], [-5.91, 1.35, 50.77], [-5.08, -2.95, 50.77], [-1.77, -0.09, 50.77], [-2.6, 4.21, 50.77], [-5.91, 1.35, 48.12], [-5.08, -2.95, 48.12], [-1.77, -0.09, 48.12], [-2.6, 4.21, 48.12], [-3.42, 1.82, 47.26], [-4.25, 6.12, 47.26], [-7.56, 3.26, 47.26], [-6.73, -1.04, 47.26], [-3.42, 1.82, 44.61], [-4.25, 6.12, 44.61], [-7.56, 3.26, 44.61], [-6.73, -1.04, 44.61], [-0.94, 2.3, 43.76], [-1.77, 6.6, 43.76], [-5.08, 3.74, 43.76], [-4.25, -0.56, 43.76], [-0.94, 2.3, 41.11], [-1.77, 6.6, 41.11], [-5.08, 3.74, 41.11], [-4.25, -0.56, 41.11], [-5.08, -2.95, 40.25], [-5.91, 1.35, 40.25], [-2.6, 4.21, 40.25], [-1.77, -0.09, 40.25], [-5.08, -2.98, 37.58], [-5.92, 1.32, 37.61], [-2.6, 4.21, 37.6], [-1.77, -0.11, 37.61], [-4.26, 6.12, 36.69], [-3.43, 1.81, 36.78], [-6.74, -1.07, 36.7], [-7.56, 3.22, 36.69], [-3.96, 6.18, 34.01], [-3.42, 1.83, 34.1], [-6.91, -0.82, 34.03], [-7.7, 2.87, 34.02], [-0.73, 2.3, 33.9], [-4.31, -0.73, 33.88], [-5.24, 3.86, 33.91]], "largest_force_eV_per_A": 0.021}, "notes_on_the_results": {"warnings": ["The slab of GaSb carries a field, by which its levels are put 0.13 eV lower at the interface than in its middle. The values are less sure for that.", "GaSb's bare levels, and so the dipole, are those of its partly filled plane, and may be far from a real surface's. So may the line-up, where the crystals hardly bond."]}, "run_times": ["structure search with the learned potential PET-MAD and D3 (140 atoms): 238 s on 16 vCPUs (AMD EPYC).", "r²SCAN+rVV10 potentials and edges of a bulk crystal in our DFT code, 2 runs (2 to 6 atoms): 4 to 5 s each on 16 vCPUs (AMD EPYC).", "HSE06 band edges of a bulk crystal in our DFT code, 2 runs (2 to 6 atoms): 8 to 9 s each on 16 vCPUs (AMD EPYC).", "r²SCAN+rVV10 relaxation of a slab in our DFT code, 5 runs (56 to 140 atoms): 44 to 594 s each on 16 vCPUs (AMD EPYC, Intel Xeon).", "r²SCAN+rVV10 single point of a slab in our DFT code, 5 runs (56 to 140 atoms): 59 to 486 s each on 16 vCPUs (AMD EPYC, Intel Xeon)."]}